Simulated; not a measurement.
{"series": "Thermal ALD on tetragonal WSi₂(112) with SiH2I2", "what_changes": "the metal's precursor", "about": "These values are gathered from the members' own records, and the series may have further members that aren't given here. A pair of members is compared in the methods that have both. The methods disagree on it if two put it in opposite orders, each by more than any stated margin, and it's otherwise too close to tell if one is within that margin. Signs are counted likewise. A percentage is null where the mean size is within the margin. Agreement between methods doesn't show that they're right.", "quantities": [{"quantity": "the lowest temperature at which the film grows, limited or not, in K", "methods_and_checks": ["Our own mean-field simulations of thermal ALD on one face of the film, every 25 °C from 50 to 650 °C, with rate constants from plane-wave DFT: rev-vdW-DF2's structures and vibrations, and each functional's single points. Doses are 10 Pa of the precursor for 2 s and 100 Pa of each co-reactant for 10 s. optB88-vdW is close kin to rev-vdW-DF2, and RPBE has no dispersion, which can give a molecule a false barrier to landing. The model has only the film's own surface and buries free carbon only where a quantity says so, so it can miss the decomposition that ends a real window. It assumes that by-products never return, so that an uphill cycle can run, that a dose of Si or B limits itself, and that just one layer of a compound film can react in a cycle, and mixes freely. It also assumes that H and a co-reactant's own species don't crowd the precursor's, though in DFT's layers they do. Many windows rest on that, so a note gives rev-vdW-DF2's value with shared crowding where it differs. Each cycle has its own list of steps, whose choice can change a carbon-bearing precursor's growth hundreds of times, and decide whether there is any. A full layer can jam, since a step's products need their whole size in it, which can give a false lack of growth. Growth can be very sensitive to those sizes: making one residue 7% smaller cut one cycle's a hundredfold, and giving fragments that differ only in H their own sizes, in place of one, moved some onsets by over 200 K, in several functionals alike. Growth counts as the film's where it's near its composition, the precursor doesn't go on depositing with its residues, and no one foreign solid stays favoured, with over one atom a nm² of its foreign elements on the face, through all the doses (in unlimited growth, the precursor's) of the last cycle, or of most of the last ones where they swing. One usually is after some dose, so a real film may be impure. Growth doesn't count as self-limited where a longer dose of the precursor, or of a co-reactant with Al or Zn, was found to raise the deposit steeply, to several layers. All four functionals put every checked deposition from a halide, a carbonyl or RuO4 too far uphill, by about half of its enthalpy's mean size, so a lack of growth, or etching, may be false even where they agree. This model missed our pass mark against published processes (70% of each outcome right, and temperatures within 50 K, better than guessing their median and 75% in order). So did an earlier version, whose cases guided its changes. It ran at its own doses, on flat faces, and is fitted to no case, but wasn't built blind to any. Growth counted, self-limited or not, at any temperature that the paper tried, unless one foreign solid stayed favoured. The figures are rev-vdW-DF2's. Its new cases are too few for a pass. Of 6 processes that grew the metal, it grew it in 3, but all of those are just old cases with one more dose. In 6 that grew an oxide or a nitride, it grew no metal, but nothing else either. For 7 precursors, its temperatures of decomposition were a mean 219 K from the published ones (42% of the absolute temperature; +162 K with its sign), or 120 K (23%; +40 K) if their carbon can become graphite, against 85 K for guessing their median. Many of the published ones are only upper bounds, and one is disputed. On the old cases, which are no test of the changes, it grew the metal in 19 of the 24 that did (RPBE in 4, and rev-vdW-DF2 in 2 if every adsorbate crowds every other), and wrongly in 3 of the 11 that didn't. It was off by 78 K (16%; +58 K) in 18 lowest reported temperatures of growth, against 47 K for guessing, and by 267 K (50%; +255 K) in 8 of decomposition, or 126 K (24%; +37 K) with graphite, against 86 K. Temperatures outside 50 to 650 °C count as those ends, and without graphite 9 of the 15 precursors didn't decompose below 650 °C. Most of the processes that grew the metal burn the ligands of Ru, Rh or Ir, and none confirms the model's growth from a chloride, or of a silicide or an aluminide. The model also missed our pass mark on published processes for Co, Cu, Ni, Pt, W and four nitrides, with no silicide or aluminide among them. They were listed beforehand, but the model was then changed after runs on closely related cycles, and a few weren't calculated. In rev-vdW-DF2 it grew the metal in 13 of 15 that did (7 if every adsorbate crowds every other, and 4 in RPBE), though two of those were only a Cu precursor's own decomposition. The count stayed at 13 until more of nitrogen's steps were added, which made it 14, but that came after these results had been seen, so the gain is no test. It grew the metal in just 2 of 12 more that had been set aside as poorer tests. It grew a conducting nitride in 2 of 10 that did, and only from 450 °C. Of 28 that gave an oxide, another nitride or nothing, it wrongly grew the conductor in 11 (4 with that crowding), and nothing in 14. With O₂ or O₃ as the only co-reactant, all 12 processes of Co, Cu, Ni and W really gave oxides, but it gave the metal in 7. It was off by a mean 122 K (23% of the absolute temperature; +89 K with its sign) in 11 lowest reported temperatures of growth, most of all on the nitrides, against 79 K for guessing their median. In 11 temperatures of decomposition, many only bounds and none on Cu or Ni, it was off by 264 K (51%; +264 K), or 135 K (26%; +84 K) with graphite, against 66 K. Those figures count as 650 °C the 2 that didn't grow below that, and the 7 that didn't decompose (1 with graphite)."], "members": [{"member": "W((CH3)3CN)2(N(CH3)2)2", "note": "Any metal from the precursor by itself grows at this compound face's rates, though it would soon cover the face, so such growth may be false. The precursor's carbon has no sink in the model's main runs, so any that stays shuts the face, and limits the growth by assumption. A lack of deposition by the precursor alone, or a window's upper end, is therefore no sign that it's stable. In the other limit, if its carbon can also become graphite with no barrier, which may be too easy, the precursor alone first goes on depositing at 600 °C in rev-vdW-DF2. Only bare C atoms and chains become graphite, so any other fragments can jam the face, and delay that by over 100 K. Near or below the simulated amounts of N* and Si*, DFT's layers rebuild the face or react, so their saturation is unsure, and a real face may go on reacting."}, {"member": "W(C6H6)2", "note": "How much of it would form wasn't calculated. The precursor's carbon has no sink in the model's main runs, so any that stays shuts the face, and limits the growth by assumption. A lack of deposition by the precursor alone, or a window's upper end, is therefore no sign that it's stable. In the other limit, if its carbon can also become graphite with no barrier, which may be too easy, the precursor alone first goes on depositing at 650 °C in rev-vdW-DF2. Only bare C atoms and chains become graphite, so any other fragments can jam the face, and delay that by over 100 K. Near or below the simulated amounts of Si*, DFT's layers rebuild the face or react, so their saturation is unsure, and a real face may go on reacting."}, {"member": "W(CH3)6", "note": "The cycles already deposit from 648 K in rev-vdW-DF2 (solid C), 823 K in r²SCAN+rVV10 (solid C) and 648 K in optB88-vdW (solid C), and only the favouring of that solid keeps this from counting. How much of it would form wasn't calculated. Any metal from the precursor by itself grows at this compound face's rates, though it would soon cover the face, so such growth may be false. The precursor's carbon has no sink in the model's main runs, so any that stays shuts the face, and limits the growth by assumption. A lack of deposition by the precursor alone, or a window's upper end, is therefore no sign that it's stable. In the other limit, if its carbon can also become graphite with no barrier, which may be too easy, the precursor alone first goes on depositing at 275 °C in rev-vdW-DF2. Only bare C atoms and chains become graphite, so any other fragments can jam the face, and delay that by over 100 K. Near or below the simulated amounts of CHC* and I*, DFT's layers rebuild the face or react, so their saturation is unsure, and a real face may go on reacting."}, {"member": "W(CO)6", "note": "With shared crowding, none. Any metal from the precursor by itself grows at this compound face's rates, though it would soon cover the face, so such growth may be false. The precursor's carbon has no sink in the model's main runs, so any that stays shuts the face, and limits the growth by assumption. A lack of deposition by the precursor alone, or a window's upper end, is therefore no sign that it's stable. In the other limit, if its carbon can also become graphite with no barrier, which may be too easy, the precursor alone first goes on depositing at 250 °C in rev-vdW-DF2. Only bare C atoms and chains become graphite, so any other fragments can jam the face, and delay that by over 100 K. Near or below the simulated amounts of I*, DFT's layers rebuild the face or react, so their saturation is unsure, and a real face may go on reacting.", "optB88-vdW": 773.0}, {"member": "WBr5", "note": "Any metal from the precursor by itself grows at this compound face's rates, though it would soon cover the face, so such growth may be false. WBr4 (which is assumed to be as volatile as WCl4) leaves as fast as its vapour pressure in the model allows at 150 °C in rev-vdW-DF2; 200 °C in optB88-vdW. That rate is an upper bound, and the pressure can be several powers of ten off, so any etching, onset or end of growth there is unsure. At 400 °C in optB88-vdW the cycles don't settle, but swing, and their mean is given. Such swings need the model's uniform layer, and may not be real. In rev-vdW-DF2 at 400 °C a dose converts or removes nearly all of the main solid in the one layer within reach, so with a deeper reach it might go on. Near or below the simulated amounts of Br* and I*, DFT's layers rebuild the face or react, so their saturation is unsure, and a real face may go on reacting."}, {"member": "WCl5", "note": "With shared crowding, none. At 425 °C rev-vdW-DF2 favours solid WCl3 after WCl5, by 0.07 eV an atom. The model keeps such atoms on top, for another dose to remove, so a real film may be less pure, or that solid. WCl4 leaves as fast as its vapour pressure in the model allows at 125 to 150 °C in rev-vdW-DF2; 75 °C in r²SCAN+rVV10; 175 °C in optB88-vdW. That rate is an upper bound, and the pressure can be several powers of ten off, so any etching, onset or end of growth there is unsure. At 500 °C in r²SCAN+rVV10; 450 °C in optB88-vdW the cycles don't settle, but swing, and their mean is given. Such swings need the model's uniform layer, and may not be real. Up to 400 °C the film is etched as WCl4 in only some functionals (350 to 400 °C in RPBE), so that may be their error. In rev-vdW-DF2 at 400 °C a dose converts or removes nearly all of the main solid in the one layer within reach, so with a deeper reach it might go on. Near or below the simulated amounts of Cl* and I*, DFT's layers rebuild the face or react, so their saturation is unsure, and a real face may go on reacting.", "r²SCAN+rVV10": 773.0, "optB88-vdW": 723.0}, {"member": "WCl6", "note": "With shared crowding, none. At 450 °C rev-vdW-DF2 favours solid WCl3 after WCl6, by 0.07 eV an atom. The model keeps such atoms on top, for another dose to remove, so a real film may be less pure, or that solid. At 450 °C in optB88-vdW the cycles don't settle, but swing, and their mean is given. Such swings need the model's uniform layer, and may not be real. In rev-vdW-DF2 at 400 °C a dose converts or removes nearly all of the main solid in the one layer within reach, so with a deeper reach it might go on. Near or below the simulated amounts of Cl*, I* and Si*, DFT's layers rebuild the face or react, so their saturation is unsure, and a real face may go on reacting.", "optB88-vdW": 723.0}, {"member": "WF6", "note": "With shared crowding, none. Near or below the simulated amounts of F* and I*, DFT's layers rebuild the face or react, so their saturation is unsure, and a real face may go on reacting.", "r²SCAN+rVV10": 798.0, "optB88-vdW": 748.0}, {"member": "WO2Cl2", "note": "The cycles already deposit from 848 K in rev-vdW-DF2 (solid SiO2) and 848 K in optB88-vdW (solid SiO2), and only the favouring of that solid keeps this from counting. How much of it would form wasn't calculated. SiO leaves as fast as its vapour pressure in the model allows at 550 to 650 °C in rev-vdW-DF2; 550 to 650 °C in optB88-vdW; 425 °C in RPBE. That rate is an upper bound, and the pressure can be several powers of ten off, so any etching, onset or end of growth there is unsure. In rev-vdW-DF2 WO2Cl2's dose is over 10,000 times its vapour pressure at 50 °C, so it would probably just condense there. The model doesn't let it, so any growth there may be false. Near or below the simulated amounts of I* and O*, DFT's layers rebuild the face or react, so their saturation is unsure, and a real face may go on reacting."}, {"member": "WOCl4", "note": "The cycles already deposit from 848 K in rev-vdW-DF2 (solid SiO2) and 848 K in optB88-vdW (solid SiO2), and only the favouring of that solid keeps this from counting. How much of it would form wasn't calculated. SiO or WOCl3 leaves as fast as its vapour pressure in the model allows at 550 to 625 °C in rev-vdW-DF2; 150 to 175 and 550 to 650 °C in optB88-vdW. That rate is an upper bound, and the pressure can be several powers of ten off, so any etching, onset or end of growth there is unsure. Near or below the simulated amounts of I* and O*, DFT's layers rebuild the face or react, so their saturation is unsure, and a real face may go on reacting."}, {"member": "WOF4", "note": "With shared crowding, none. The cycles already deposit from 848 K in rev-vdW-DF2 (solid SiO2) and 848 K in optB88-vdW (solid SiO2), and only the favouring of that solid keeps this from counting. How much of it would form wasn't calculated. SiO leaves as fast as its vapour pressure in the model allows at 550 to 600 °C in rev-vdW-DF2; 550 to 650 °C in optB88-vdW. That rate is an upper bound, and the pressure can be several powers of ten off, so any etching, onset or end of growth there is unsure. Near or below the simulated amounts of F*, I* and O*, DFT's layers rebuild the face or react, so their saturation is unsure, and a real face may go on reacting.", "optB88-vdW": 923.0}]}, {"quantity": "the lowest temperature at which the precursor by itself goes on depositing its metal, or a carbide, nitride, oxide or phosphide of it, in K", "methods_and_checks": ["Our own mean-field simulations of thermal ALD on one face of the film, every 25 °C from 50 to 650 °C, with rate constants from plane-wave DFT: rev-vdW-DF2's structures and vibrations, and each functional's single points. Doses are 10 Pa of the precursor for 2 s and 100 Pa of each co-reactant for 10 s. optB88-vdW is close kin to rev-vdW-DF2, and RPBE has no dispersion, which can give a molecule a false barrier to landing. The model has only the film's own surface and buries free carbon only where a quantity says so, so it can miss the decomposition that ends a real window. It assumes that by-products never return, so that an uphill cycle can run, that a dose of Si or B limits itself, and that just one layer of a compound film can react in a cycle, and mixes freely. It also assumes that H and a co-reactant's own species don't crowd the precursor's, though in DFT's layers they do. Many windows rest on that, so a note gives rev-vdW-DF2's value with shared crowding where it differs. Each cycle has its own list of steps, whose choice can change a carbon-bearing precursor's growth hundreds of times, and decide whether there is any. A full layer can jam, since a step's products need their whole size in it, which can give a false lack of growth. Growth can be very sensitive to those sizes: making one residue 7% smaller cut one cycle's a hundredfold, and giving fragments that differ only in H their own sizes, in place of one, moved some onsets by over 200 K, in several functionals alike. Growth counts as the film's where it's near its composition, the precursor doesn't go on depositing with its residues, and no one foreign solid stays favoured, with over one atom a nm² of its foreign elements on the face, through all the doses (in unlimited growth, the precursor's) of the last cycle, or of most of the last ones where they swing. One usually is after some dose, so a real film may be impure. Growth doesn't count as self-limited where a longer dose of the precursor, or of a co-reactant with Al or Zn, was found to raise the deposit steeply, to several layers. All four functionals put every checked deposition from a halide, a carbonyl or RuO4 too far uphill, by about half of its enthalpy's mean size, so a lack of growth, or etching, may be false even where they agree. This model missed our pass mark against published processes (70% of each outcome right, and temperatures within 50 K, better than guessing their median and 75% in order). So did an earlier version, whose cases guided its changes. It ran at its own doses, on flat faces, and is fitted to no case, but wasn't built blind to any. Growth counted, self-limited or not, at any temperature that the paper tried, unless one foreign solid stayed favoured. The figures are rev-vdW-DF2's. Its new cases are too few for a pass. Of 6 processes that grew the metal, it grew it in 3, but all of those are just old cases with one more dose. In 6 that grew an oxide or a nitride, it grew no metal, but nothing else either. For 7 precursors, its temperatures of decomposition were a mean 219 K from the published ones (42% of the absolute temperature; +162 K with its sign), or 120 K (23%; +40 K) if their carbon can become graphite, against 85 K for guessing their median. Many of the published ones are only upper bounds, and one is disputed. On the old cases, which are no test of the changes, it grew the metal in 19 of the 24 that did (RPBE in 4, and rev-vdW-DF2 in 2 if every adsorbate crowds every other), and wrongly in 3 of the 11 that didn't. It was off by 78 K (16%; +58 K) in 18 lowest reported temperatures of growth, against 47 K for guessing, and by 267 K (50%; +255 K) in 8 of decomposition, or 126 K (24%; +37 K) with graphite, against 86 K. Temperatures outside 50 to 650 °C count as those ends, and without graphite 9 of the 15 precursors didn't decompose below 650 °C. Most of the processes that grew the metal burn the ligands of Ru, Rh or Ir, and none confirms the model's growth from a chloride, or of a silicide or an aluminide. The model also missed our pass mark on published processes for Co, Cu, Ni, Pt, W and four nitrides, with no silicide or aluminide among them. They were listed beforehand, but the model was then changed after runs on closely related cycles, and a few weren't calculated. In rev-vdW-DF2 it grew the metal in 13 of 15 that did (7 if every adsorbate crowds every other, and 4 in RPBE), though two of those were only a Cu precursor's own decomposition. The count stayed at 13 until more of nitrogen's steps were added, which made it 14, but that came after these results had been seen, so the gain is no test. It grew the metal in just 2 of 12 more that had been set aside as poorer tests. It grew a conducting nitride in 2 of 10 that did, and only from 450 °C. Of 28 that gave an oxide, another nitride or nothing, it wrongly grew the conductor in 11 (4 with that crowding), and nothing in 14. With O₂ or O₃ as the only co-reactant, all 12 processes of Co, Cu, Ni and W really gave oxides, but it gave the metal in 7. It was off by a mean 122 K (23% of the absolute temperature; +89 K with its sign) in 11 lowest reported temperatures of growth, most of all on the nitrides, against 79 K for guessing their median. In 11 temperatures of decomposition, many only bounds and none on Cu or Ni, it was off by 264 K (51%; +264 K), or 135 K (26%; +84 K) with graphite, against 66 K. Those figures count as 650 °C the 2 that didn't grow below that, and the 7 that didn't decompose (1 with graphite)."], "members": [{"member": "W((CH3)3CN)2(N(CH3)2)2", "note": "No temperature can be given in RPBE. Any metal from the precursor by itself grows at this compound face's rates, though it would soon cover the face, so such growth may be false. The precursor's carbon has no sink in the model's main runs, so any that stays shuts the face, and limits the growth by assumption. A lack of deposition by the precursor alone, or a window's upper end, is therefore no sign that it's stable. In the other limit, if its carbon can also become graphite with no barrier, which may be too easy, the precursor alone first goes on depositing at 600 °C in rev-vdW-DF2. Only bare C atoms and chains become graphite, so any other fragments can jam the face, and delay that by over 100 K. Near or below the simulated amounts of N*, DFT's layers rebuild the face or react, so their saturation is unsure, and a real face may go on reacting.", "rev-vdW-DF2": 873.0, "r²SCAN+rVV10": 873.0, "optB88-vdW": 873.0}, {"member": "W(C6H6)2", "note": "No temperature can be given in rev-vdW-DF2, r²SCAN+rVV10, optB88-vdW and RPBE. The precursor's carbon has no sink in the model's main runs, so any that stays shuts the face, and limits the growth by assumption. A lack of deposition by the precursor alone, or a window's upper end, is therefore no sign that it's stable. In the other limit, if its carbon can also become graphite with no barrier, which may be too easy, the precursor alone first goes on depositing at 650 °C in rev-vdW-DF2. Only bare C atoms and chains become graphite, so any other fragments can jam the face, and delay that by over 100 K."}, {"member": "W(CH3)6", "note": "No temperature can be given in RPBE. With shared crowding, 573 K. Any metal from the precursor by itself grows at this compound face's rates, though it would soon cover the face, so such growth may be false. The precursor's carbon has no sink in the model's main runs, so any that stays shuts the face, and limits the growth by assumption. A lack of deposition by the precursor alone, or a window's upper end, is therefore no sign that it's stable. In the other limit, if its carbon can also become graphite with no barrier, which may be too easy, the precursor alone first goes on depositing at 275 °C in rev-vdW-DF2. Only bare C atoms and chains become graphite, so any other fragments can jam the face, and delay that by over 100 K. Near or below the simulated amounts of CHC*, DFT's layers rebuild the face or react, so their saturation is unsure, and a real face may go on reacting.", "rev-vdW-DF2": 548.0, "r²SCAN+rVV10": 523.0, "optB88-vdW": 573.0}, {"member": "W(CO)6", "note": "No temperature can be given in RPBE. Any metal from the precursor by itself grows at this compound face's rates, though it would soon cover the face, so such growth may be false. The precursor's carbon has no sink in the model's main runs, so any that stays shuts the face, and limits the growth by assumption. A lack of deposition by the precursor alone, or a window's upper end, is therefore no sign that it's stable. In the other limit, if its carbon can also become graphite with no barrier, which may be too easy, the precursor alone first goes on depositing at 250 °C in rev-vdW-DF2. Only bare C atoms and chains become graphite, so any other fragments can jam the face, and delay that by over 100 K.", "rev-vdW-DF2": 523.0, "r²SCAN+rVV10": 573.0, "optB88-vdW": 523.0}, {"member": "WBr5", "note": "Any metal from the precursor by itself grows at this compound face's rates, though it would soon cover the face, so such growth may be false. WBr4 (which is assumed to be as volatile as WCl4) leaves as fast as its vapour pressure in the model allows at 150 °C in rev-vdW-DF2; 200 °C in optB88-vdW. That rate is an upper bound, and the pressure can be several powers of ten off, so any etching, onset or end of growth there is unsure. Near or below the simulated amounts of Br*, DFT's layers rebuild the face or react, so their saturation is unsure, and a real face may go on reacting.", "rev-vdW-DF2": 923.0, "RPBE": 623.0}, {"member": "WCl5", "note": "WCl4 leaves as fast as its vapour pressure in the model allows at 125 °C in rev-vdW-DF2; 75 °C in r²SCAN+rVV10. That rate is an upper bound, and the pressure can be several powers of ten off, so any etching, onset or end of growth there is unsure. Near or below the simulated amounts of Cl*, DFT's layers rebuild the face or react, so their saturation is unsure, and a real face may go on reacting."}, {"member": "WCl6", "note": "Near or below the simulated amounts of Cl*, DFT's layers rebuild the face or react, so their saturation is unsure, and a real face may go on reacting."}, {"member": "WF6", "note": "Near or below the simulated amounts of F*, DFT's layers rebuild the face or react, so their saturation is unsure, and a real face may go on reacting."}, {"member": "WO2Cl2", "note": "SiO leaves as fast as its vapour pressure in the model allows at 550 °C in rev-vdW-DF2; 425 °C in RPBE. That rate is an upper bound, and the pressure can be several powers of ten off, so any etching, onset or end of growth there is unsure. In rev-vdW-DF2 WO2Cl2's dose is over 10,000 times its vapour pressure at 50 °C, so it would probably just condense there. The model doesn't let it, so any growth there may be false. Near or below the simulated amounts of O*, DFT's layers rebuild the face or react, so their saturation is unsure, and a real face may go on reacting."}, {"member": "WOCl4", "note": "WOCl3 leaves as fast as its vapour pressure in the model allows at 150 °C in optB88-vdW. That rate is an upper bound, and the pressure can be several powers of ten off, so any etching, onset or end of growth there is unsure. Near or below the simulated amounts of O*, DFT's layers rebuild the face or react, so their saturation is unsure, and a real face may go on reacting."}, {"member": "WOF4", "note": "Near or below the simulated amounts of F* and O*, DFT's layers rebuild the face or react, so their saturation is unsure, and a real face may go on reacting."}], "agreement": {"margin": 25.0, "all methods but RPBE": {"on_each_member's_sign": {"agree": 3, "disagree": 0}, "on_each_pair's_order": {"agree": 2, "disagree": 1}}, "all methods": {"on_each_member's_sign": {"agree": 4, "disagree": 0}, "on_each_pair's_order": {"agree": 2, "disagree": 1}}, "r²SCAN+rVV10 against rev-vdW-DF2": {"on_each_member's_sign": {"agree": 3, "disagree": 0}, "on_each_pair's_order": {"agree": 2, "disagree": 0, "too_close_to_tell": 1}, "mean_difference": 8.33, "mean_absolute_difference_as_percent_of_the_mean_size": 3.9, "mean_absolute_difference_in_changes_between_members_as_percent_of_their_mean_size": 21.4}, "optB88-vdW against rev-vdW-DF2": {"on_each_member's_sign": {"agree": 3, "disagree": 0}, "on_each_pair's_order": {"agree": 2, "disagree": 0, "too_close_to_tell": 1}, "mean_difference": 8.33, "mean_absolute_difference_as_percent_of_the_mean_size": 1.3, "mean_absolute_difference_in_changes_between_members_as_percent_of_their_mean_size": 7.1}}}, {"quantity": "the lowest temperature at which one dose of the precursor by itself leaves a C atom a nm² in broken ligands, in K", "methods_and_checks": ["Our own mean-field simulations of thermal ALD on one face of the film, every 25 °C from 50 to 650 °C, with rate constants from plane-wave DFT: rev-vdW-DF2's structures and vibrations, and each functional's single points. Doses are 10 Pa of the precursor for 2 s and 100 Pa of each co-reactant for 10 s. optB88-vdW is close kin to rev-vdW-DF2, and RPBE has no dispersion, which can give a molecule a false barrier to landing. The model has only the film's own surface and buries free carbon only where a quantity says so, so it can miss the decomposition that ends a real window. It assumes that by-products never return, so that an uphill cycle can run, that a dose of Si or B limits itself, and that just one layer of a compound film can react in a cycle, and mixes freely. It also assumes that H and a co-reactant's own species don't crowd the precursor's, though in DFT's layers they do. Many windows rest on that, so a note gives rev-vdW-DF2's value with shared crowding where it differs. Each cycle has its own list of steps, whose choice can change a carbon-bearing precursor's growth hundreds of times, and decide whether there is any. A full layer can jam, since a step's products need their whole size in it, which can give a false lack of growth. Growth can be very sensitive to those sizes: making one residue 7% smaller cut one cycle's a hundredfold, and giving fragments that differ only in H their own sizes, in place of one, moved some onsets by over 200 K, in several functionals alike. Growth counts as the film's where it's near its composition, the precursor doesn't go on depositing with its residues, and no one foreign solid stays favoured, with over one atom a nm² of its foreign elements on the face, through all the doses (in unlimited growth, the precursor's) of the last cycle, or of most of the last ones where they swing. One usually is after some dose, so a real film may be impure. Growth doesn't count as self-limited where a longer dose of the precursor, or of a co-reactant with Al or Zn, was found to raise the deposit steeply, to several layers. All four functionals put every checked deposition from a halide, a carbonyl or RuO4 too far uphill, by about half of its enthalpy's mean size, so a lack of growth, or etching, may be false even where they agree. This model missed our pass mark against published processes (70% of each outcome right, and temperatures within 50 K, better than guessing their median and 75% in order). So did an earlier version, whose cases guided its changes. It ran at its own doses, on flat faces, and is fitted to no case, but wasn't built blind to any. Growth counted, self-limited or not, at any temperature that the paper tried, unless one foreign solid stayed favoured. The figures are rev-vdW-DF2's. Its new cases are too few for a pass. Of 6 processes that grew the metal, it grew it in 3, but all of those are just old cases with one more dose. In 6 that grew an oxide or a nitride, it grew no metal, but nothing else either. For 7 precursors, its temperatures of decomposition were a mean 219 K from the published ones (42% of the absolute temperature; +162 K with its sign), or 120 K (23%; +40 K) if their carbon can become graphite, against 85 K for guessing their median. Many of the published ones are only upper bounds, and one is disputed. On the old cases, which are no test of the changes, it grew the metal in 19 of the 24 that did (RPBE in 4, and rev-vdW-DF2 in 2 if every adsorbate crowds every other), and wrongly in 3 of the 11 that didn't. It was off by 78 K (16%; +58 K) in 18 lowest reported temperatures of growth, against 47 K for guessing, and by 267 K (50%; +255 K) in 8 of decomposition, or 126 K (24%; +37 K) with graphite, against 86 K. Temperatures outside 50 to 650 °C count as those ends, and without graphite 9 of the 15 precursors didn't decompose below 650 °C. Most of the processes that grew the metal burn the ligands of Ru, Rh or Ir, and none confirms the model's growth from a chloride, or of a silicide or an aluminide. The model also missed our pass mark on published processes for Co, Cu, Ni, Pt, W and four nitrides, with no silicide or aluminide among them. They were listed beforehand, but the model was then changed after runs on closely related cycles, and a few weren't calculated. In rev-vdW-DF2 it grew the metal in 13 of 15 that did (7 if every adsorbate crowds every other, and 4 in RPBE), though two of those were only a Cu precursor's own decomposition. The count stayed at 13 until more of nitrogen's steps were added, which made it 14, but that came after these results had been seen, so the gain is no test. It grew the metal in just 2 of 12 more that had been set aside as poorer tests. It grew a conducting nitride in 2 of 10 that did, and only from 450 °C. Of 28 that gave an oxide, another nitride or nothing, it wrongly grew the conductor in 11 (4 with that crowding), and nothing in 14. With O₂ or O₃ as the only co-reactant, all 12 processes of Co, Cu, Ni and W really gave oxides, but it gave the metal in 7. It was off by a mean 122 K (23% of the absolute temperature; +89 K with its sign) in 11 lowest reported temperatures of growth, most of all on the nitrides, against 79 K for guessing their median. In 11 temperatures of decomposition, many only bounds and none on Cu or Ni, it was off by 264 K (51%; +264 K), or 135 K (26%; +84 K) with graphite, against 66 K. Those figures count as 650 °C the 2 that didn't grow below that, and the 7 that didn't decompose (1 with graphite)."], "members": [{"member": "W((CH3)3CN)2(N(CH3)2)2", "note": "Perhaps lower in optB88-vdW. With shared crowding, 473 K. Any metal from the precursor by itself grows at this compound face's rates, though it would soon cover the face, so such growth may be false. The precursor's carbon has no sink in the model's main runs, so any that stays shuts the face, and limits the growth by assumption. A lack of deposition by the precursor alone, or a window's upper end, is therefore no sign that it's stable. In the other limit, if its carbon can also become graphite with no barrier, which may be too easy, the precursor alone first goes on depositing at 600 °C in rev-vdW-DF2. Only bare C atoms and chains become graphite, so any other fragments can jam the face, and delay that by over 100 K. Near or below the simulated amounts of N*, DFT's layers rebuild the face or react, so their saturation is unsure, and a real face may go on reacting.", "rev-vdW-DF2": 498.0, "r²SCAN+rVV10": 423.0, "optB88-vdW": 323.0}, {"member": "W(C6H6)2", "note": "Perhaps lower in rev-vdW-DF2, r²SCAN+rVV10 and optB88-vdW. The precursor's carbon has no sink in the model's main runs, so any that stays shuts the face, and limits the growth by assumption. A lack of deposition by the precursor alone, or a window's upper end, is therefore no sign that it's stable. In the other limit, if its carbon can also become graphite with no barrier, which may be too easy, the precursor alone first goes on depositing at 650 °C in rev-vdW-DF2. Only bare C atoms and chains become graphite, so any other fragments can jam the face, and delay that by over 100 K.", "rev-vdW-DF2": 323.0, "r²SCAN+rVV10": 323.0, "optB88-vdW": 323.0}, {"member": "W(CH3)6", "note": "With shared crowding, 673 K. Any metal from the precursor by itself grows at this compound face's rates, though it would soon cover the face, so such growth may be false. The precursor's carbon has no sink in the model's main runs, so any that stays shuts the face, and limits the growth by assumption. A lack of deposition by the precursor alone, or a window's upper end, is therefore no sign that it's stable. In the other limit, if its carbon can also become graphite with no barrier, which may be too easy, the precursor alone first goes on depositing at 275 °C in rev-vdW-DF2. Only bare C atoms and chains become graphite, so any other fragments can jam the face, and delay that by over 100 K. Near or below the simulated amounts of CHC*, DFT's layers rebuild the face or react, so their saturation is unsure, and a real face may go on reacting.", "rev-vdW-DF2": 473.0, "r²SCAN+rVV10": 473.0, "optB88-vdW": 498.0}, {"member": "W(CO)6", "note": "Any metal from the precursor by itself grows at this compound face's rates, though it would soon cover the face, so such growth may be false. The precursor's carbon has no sink in the model's main runs, so any that stays shuts the face, and limits the growth by assumption. A lack of deposition by the precursor alone, or a window's upper end, is therefore no sign that it's stable. In the other limit, if its carbon can also become graphite with no barrier, which may be too easy, the precursor alone first goes on depositing at 250 °C in rev-vdW-DF2. Only bare C atoms and chains become graphite, so any other fragments can jam the face, and delay that by over 100 K."}], "agreement": {"margin": 25.0, "all methods": {"on_each_member's_sign": {"agree": 3, "disagree": 0}, "on_each_pair's_order": {"agree": 1, "disagree": 0, "too_close_to_tell": 2}}, "r²SCAN+rVV10 against rev-vdW-DF2": {"on_each_member's_sign": {"agree": 3, "disagree": 0}, "on_each_pair's_order": {"agree": 2, "disagree": 0, "too_close_to_tell": 1}, "mean_difference": -25.0, "mean_absolute_difference_as_percent_of_the_mean_size": 5.8, "mean_absolute_difference_in_changes_between_members_as_percent_of_their_mean_size": 42.9}, "optB88-vdW against rev-vdW-DF2": {"on_each_member's_sign": {"agree": 3, "disagree": 0}, "on_each_pair's_order": {"agree": 1, "disagree": 0, "too_close_to_tell": 2}, "mean_difference": -50.0, "mean_absolute_difference_as_percent_of_the_mean_size": 15.5, "mean_absolute_difference_in_changes_between_members_as_percent_of_their_mean_size": 114.3}}}, {"quantity": "the lowest temperature at which the precursor by itself goes on depositing if its carbon can also become graphite with no barrier, in K", "methods_and_checks": ["Our own mean-field simulations of thermal ALD on one face of the film, every 25 °C from 50 to 650 °C, with rate constants from plane-wave DFT: rev-vdW-DF2's structures and vibrations, and each functional's single points. Doses are 10 Pa of the precursor for 2 s and 100 Pa of each co-reactant for 10 s. optB88-vdW is close kin to rev-vdW-DF2, and RPBE has no dispersion, which can give a molecule a false barrier to landing. The model has only the film's own surface and buries free carbon only where a quantity says so, so it can miss the decomposition that ends a real window. It assumes that by-products never return, so that an uphill cycle can run, that a dose of Si or B limits itself, and that just one layer of a compound film can react in a cycle, and mixes freely. It also assumes that H and a co-reactant's own species don't crowd the precursor's, though in DFT's layers they do. Many windows rest on that, so a note gives rev-vdW-DF2's value with shared crowding where it differs. Each cycle has its own list of steps, whose choice can change a carbon-bearing precursor's growth hundreds of times, and decide whether there is any. A full layer can jam, since a step's products need their whole size in it, which can give a false lack of growth. Growth can be very sensitive to those sizes: making one residue 7% smaller cut one cycle's a hundredfold, and giving fragments that differ only in H their own sizes, in place of one, moved some onsets by over 200 K, in several functionals alike. Growth counts as the film's where it's near its composition, the precursor doesn't go on depositing with its residues, and no one foreign solid stays favoured, with over one atom a nm² of its foreign elements on the face, through all the doses (in unlimited growth, the precursor's) of the last cycle, or of most of the last ones where they swing. One usually is after some dose, so a real film may be impure. Growth doesn't count as self-limited where a longer dose of the precursor, or of a co-reactant with Al or Zn, was found to raise the deposit steeply, to several layers. All four functionals put every checked deposition from a halide, a carbonyl or RuO4 too far uphill, by about half of its enthalpy's mean size, so a lack of growth, or etching, may be false even where they agree. This model missed our pass mark against published processes (70% of each outcome right, and temperatures within 50 K, better than guessing their median and 75% in order). So did an earlier version, whose cases guided its changes. It ran at its own doses, on flat faces, and is fitted to no case, but wasn't built blind to any. Growth counted, self-limited or not, at any temperature that the paper tried, unless one foreign solid stayed favoured. The figures are rev-vdW-DF2's. Its new cases are too few for a pass. Of 6 processes that grew the metal, it grew it in 3, but all of those are just old cases with one more dose. In 6 that grew an oxide or a nitride, it grew no metal, but nothing else either. For 7 precursors, its temperatures of decomposition were a mean 219 K from the published ones (42% of the absolute temperature; +162 K with its sign), or 120 K (23%; +40 K) if their carbon can become graphite, against 85 K for guessing their median. Many of the published ones are only upper bounds, and one is disputed. On the old cases, which are no test of the changes, it grew the metal in 19 of the 24 that did (RPBE in 4, and rev-vdW-DF2 in 2 if every adsorbate crowds every other), and wrongly in 3 of the 11 that didn't. It was off by 78 K (16%; +58 K) in 18 lowest reported temperatures of growth, against 47 K for guessing, and by 267 K (50%; +255 K) in 8 of decomposition, or 126 K (24%; +37 K) with graphite, against 86 K. Temperatures outside 50 to 650 °C count as those ends, and without graphite 9 of the 15 precursors didn't decompose below 650 °C. Most of the processes that grew the metal burn the ligands of Ru, Rh or Ir, and none confirms the model's growth from a chloride, or of a silicide or an aluminide. The model also missed our pass mark on published processes for Co, Cu, Ni, Pt, W and four nitrides, with no silicide or aluminide among them. They were listed beforehand, but the model was then changed after runs on closely related cycles, and a few weren't calculated. In rev-vdW-DF2 it grew the metal in 13 of 15 that did (7 if every adsorbate crowds every other, and 4 in RPBE), though two of those were only a Cu precursor's own decomposition. The count stayed at 13 until more of nitrogen's steps were added, which made it 14, but that came after these results had been seen, so the gain is no test. It grew the metal in just 2 of 12 more that had been set aside as poorer tests. It grew a conducting nitride in 2 of 10 that did, and only from 450 °C. Of 28 that gave an oxide, another nitride or nothing, it wrongly grew the conductor in 11 (4 with that crowding), and nothing in 14. With O₂ or O₃ as the only co-reactant, all 12 processes of Co, Cu, Ni and W really gave oxides, but it gave the metal in 7. It was off by a mean 122 K (23% of the absolute temperature; +89 K with its sign) in 11 lowest reported temperatures of growth, most of all on the nitrides, against 79 K for guessing their median. In 11 temperatures of decomposition, many only bounds and none on Cu or Ni, it was off by 264 K (51%; +264 K), or 135 K (26%; +84 K) with graphite, against 66 K. Those figures count as 650 °C the 2 that didn't grow below that, and the 7 that didn't decompose (1 with graphite)."], "members": [{"member": "W((CH3)3CN)2(N(CH3)2)2", "note": "No temperature can be given in RPBE. Any metal from the precursor by itself grows at this compound face's rates, though it would soon cover the face, so such growth may be false. The precursor's carbon has no sink in the model's main runs, so any that stays shuts the face, and limits the growth by assumption. A lack of deposition by the precursor alone, or a window's upper end, is therefore no sign that it's stable. In the other limit, if its carbon can also become graphite with no barrier, which may be too easy, the precursor alone first goes on depositing at 600 °C in rev-vdW-DF2. Only bare C atoms and chains become graphite, so any other fragments can jam the face, and delay that by over 100 K. Near or below the simulated amounts of N*, DFT's layers rebuild the face or react, so their saturation is unsure, and a real face may go on reacting.", "rev-vdW-DF2": 873.0, "r²SCAN+rVV10": 873.0, "optB88-vdW": 873.0}, {"member": "W(C6H6)2", "note": "No temperature can be given in r²SCAN+rVV10, optB88-vdW and RPBE. The precursor's carbon has no sink in the model's main runs, so any that stays shuts the face, and limits the growth by assumption. A lack of deposition by the precursor alone, or a window's upper end, is therefore no sign that it's stable. In the other limit, if its carbon can also become graphite with no barrier, which may be too easy, the precursor alone first goes on depositing at 650 °C in rev-vdW-DF2. Only bare C atoms and chains become graphite, so any other fragments can jam the face, and delay that by over 100 K.", "rev-vdW-DF2": 923.0}, {"member": "W(CH3)6", "note": "No temperature can be given in RPBE. With shared crowding, 573 K. Any metal from the precursor by itself grows at this compound face's rates, though it would soon cover the face, so such growth may be false. The precursor's carbon has no sink in the model's main runs, so any that stays shuts the face, and limits the growth by assumption. A lack of deposition by the precursor alone, or a window's upper end, is therefore no sign that it's stable. In the other limit, if its carbon can also become graphite with no barrier, which may be too easy, the precursor alone first goes on depositing at 275 °C in rev-vdW-DF2. Only bare C atoms and chains become graphite, so any other fragments can jam the face, and delay that by over 100 K. Near or below the simulated amounts of CHC*, DFT's layers rebuild the face or react, so their saturation is unsure, and a real face may go on reacting.", "rev-vdW-DF2": 548.0, "r²SCAN+rVV10": 523.0, "optB88-vdW": 573.0}, {"member": "W(CO)6", "note": "No temperature can be given in RPBE. Any metal from the precursor by itself grows at this compound face's rates, though it would soon cover the face, so such growth may be false. The precursor's carbon has no sink in the model's main runs, so any that stays shuts the face, and limits the growth by assumption. A lack of deposition by the precursor alone, or a window's upper end, is therefore no sign that it's stable. In the other limit, if its carbon can also become graphite with no barrier, which may be too easy, the precursor alone first goes on depositing at 250 °C in rev-vdW-DF2. Only bare C atoms and chains become graphite, so any other fragments can jam the face, and delay that by over 100 K.", "rev-vdW-DF2": 523.0, "r²SCAN+rVV10": 573.0, "optB88-vdW": 523.0}], "agreement": {"margin": 25.0, "all methods": {"on_each_member's_sign": {"agree": 3, "disagree": 0}, "on_each_pair's_order": {"agree": 2, "disagree": 1}}, "r²SCAN+rVV10 against rev-vdW-DF2": {"on_each_member's_sign": {"agree": 3, "disagree": 0}, "on_each_pair's_order": {"agree": 2, "disagree": 0, "too_close_to_tell": 1}, "mean_difference": 8.33, "mean_absolute_difference_as_percent_of_the_mean_size": 3.9, "mean_absolute_difference_in_changes_between_members_as_percent_of_their_mean_size": 21.4}, "optB88-vdW against rev-vdW-DF2": {"on_each_member's_sign": {"agree": 3, "disagree": 0}, "on_each_pair's_order": {"agree": 2, "disagree": 0, "too_close_to_tell": 1}, "mean_difference": 8.33, "mean_absolute_difference_as_percent_of_the_mean_size": 1.3, "mean_absolute_difference_in_changes_between_members_as_percent_of_their_mean_size": 7.1}}}, {"quantity": "the width of the film's window of self-limited growth up to 400 °C, in K (25 for each temperature in it)", "methods_and_checks": ["Our own mean-field simulations of thermal ALD on one face of the film, every 25 °C from 50 to 650 °C, with rate constants from plane-wave DFT: rev-vdW-DF2's structures and vibrations, and each functional's single points. Doses are 10 Pa of the precursor for 2 s and 100 Pa of each co-reactant for 10 s. optB88-vdW is close kin to rev-vdW-DF2, and RPBE has no dispersion, which can give a molecule a false barrier to landing. The model has only the film's own surface and buries free carbon only where a quantity says so, so it can miss the decomposition that ends a real window. It assumes that by-products never return, so that an uphill cycle can run, that a dose of Si or B limits itself, and that just one layer of a compound film can react in a cycle, and mixes freely. It also assumes that H and a co-reactant's own species don't crowd the precursor's, though in DFT's layers they do. Many windows rest on that, so a note gives rev-vdW-DF2's value with shared crowding where it differs. Each cycle has its own list of steps, whose choice can change a carbon-bearing precursor's growth hundreds of times, and decide whether there is any. A full layer can jam, since a step's products need their whole size in it, which can give a false lack of growth. Growth can be very sensitive to those sizes: making one residue 7% smaller cut one cycle's a hundredfold, and giving fragments that differ only in H their own sizes, in place of one, moved some onsets by over 200 K, in several functionals alike. Growth counts as the film's where it's near its composition, the precursor doesn't go on depositing with its residues, and no one foreign solid stays favoured, with over one atom a nm² of its foreign elements on the face, through all the doses (in unlimited growth, the precursor's) of the last cycle, or of most of the last ones where they swing. One usually is after some dose, so a real film may be impure. Growth doesn't count as self-limited where a longer dose of the precursor, or of a co-reactant with Al or Zn, was found to raise the deposit steeply, to several layers. All four functionals put every checked deposition from a halide, a carbonyl or RuO4 too far uphill, by about half of its enthalpy's mean size, so a lack of growth, or etching, may be false even where they agree. This model missed our pass mark against published processes (70% of each outcome right, and temperatures within 50 K, better than guessing their median and 75% in order). So did an earlier version, whose cases guided its changes. It ran at its own doses, on flat faces, and is fitted to no case, but wasn't built blind to any. Growth counted, self-limited or not, at any temperature that the paper tried, unless one foreign solid stayed favoured. The figures are rev-vdW-DF2's. Its new cases are too few for a pass. Of 6 processes that grew the metal, it grew it in 3, but all of those are just old cases with one more dose. In 6 that grew an oxide or a nitride, it grew no metal, but nothing else either. For 7 precursors, its temperatures of decomposition were a mean 219 K from the published ones (42% of the absolute temperature; +162 K with its sign), or 120 K (23%; +40 K) if their carbon can become graphite, against 85 K for guessing their median. Many of the published ones are only upper bounds, and one is disputed. On the old cases, which are no test of the changes, it grew the metal in 19 of the 24 that did (RPBE in 4, and rev-vdW-DF2 in 2 if every adsorbate crowds every other), and wrongly in 3 of the 11 that didn't. It was off by 78 K (16%; +58 K) in 18 lowest reported temperatures of growth, against 47 K for guessing, and by 267 K (50%; +255 K) in 8 of decomposition, or 126 K (24%; +37 K) with graphite, against 86 K. Temperatures outside 50 to 650 °C count as those ends, and without graphite 9 of the 15 precursors didn't decompose below 650 °C. Most of the processes that grew the metal burn the ligands of Ru, Rh or Ir, and none confirms the model's growth from a chloride, or of a silicide or an aluminide. The model also missed our pass mark on published processes for Co, Cu, Ni, Pt, W and four nitrides, with no silicide or aluminide among them. They were listed beforehand, but the model was then changed after runs on closely related cycles, and a few weren't calculated. In rev-vdW-DF2 it grew the metal in 13 of 15 that did (7 if every adsorbate crowds every other, and 4 in RPBE), though two of those were only a Cu precursor's own decomposition. The count stayed at 13 until more of nitrogen's steps were added, which made it 14, but that came after these results had been seen, so the gain is no test. It grew the metal in just 2 of 12 more that had been set aside as poorer tests. It grew a conducting nitride in 2 of 10 that did, and only from 450 °C. Of 28 that gave an oxide, another nitride or nothing, it wrongly grew the conductor in 11 (4 with that crowding), and nothing in 14. With O₂ or O₃ as the only co-reactant, all 12 processes of Co, Cu, Ni and W really gave oxides, but it gave the metal in 7. It was off by a mean 122 K (23% of the absolute temperature; +89 K with its sign) in 11 lowest reported temperatures of growth, most of all on the nitrides, against 79 K for guessing their median. In 11 temperatures of decomposition, many only bounds and none on Cu or Ni, it was off by 264 K (51%; +264 K), or 135 K (26%; +84 K) with graphite, against 66 K. Those figures count as 650 °C the 2 that didn't grow below that, and the 7 that didn't decompose (1 with graphite)."], "members": [{"member": "W((CH3)3CN)2(N(CH3)2)2", "note": "Any metal from the precursor by itself grows at this compound face's rates, though it would soon cover the face, so such growth may be false. The precursor's carbon has no sink in the model's main runs, so any that stays shuts the face, and limits the growth by assumption. A lack of deposition by the precursor alone, or a window's upper end, is therefore no sign that it's stable. In the other limit, if its carbon can also become graphite with no barrier, which may be too easy, the precursor alone first goes on depositing at 600 °C in rev-vdW-DF2. Only bare C atoms and chains become graphite, so any other fragments can jam the face, and delay that by over 100 K. Near or below the simulated amounts of N* and Si*, DFT's layers rebuild the face or react, so their saturation is unsure, and a real face may go on reacting.", "rev-vdW-DF2": 0.0, "r²SCAN+rVV10": 0.0, "optB88-vdW": 0.0, "RPBE": 0.0}, {"member": "W(C6H6)2", "note": "The precursor's carbon has no sink in the model's main runs, so any that stays shuts the face, and limits the growth by assumption. A lack of deposition by the precursor alone, or a window's upper end, is therefore no sign that it's stable. In the other limit, if its carbon can also become graphite with no barrier, which may be too easy, the precursor alone first goes on depositing at 650 °C in rev-vdW-DF2. Only bare C atoms and chains become graphite, so any other fragments can jam the face, and delay that by over 100 K. Near or below the simulated amounts of Si*, DFT's layers rebuild the face or react, so their saturation is unsure, and a real face may go on reacting.", "rev-vdW-DF2": 0.0, "r²SCAN+rVV10": 0.0, "optB88-vdW": 0.0, "RPBE": 0.0}, {"member": "W(CH3)6", "note": "Any metal from the precursor by itself grows at this compound face's rates, though it would soon cover the face, so such growth may be false. The precursor's carbon has no sink in the model's main runs, so any that stays shuts the face, and limits the growth by assumption. A lack of deposition by the precursor alone, or a window's upper end, is therefore no sign that it's stable. In the other limit, if its carbon can also become graphite with no barrier, which may be too easy, the precursor alone first goes on depositing at 275 °C in rev-vdW-DF2. Only bare C atoms and chains become graphite, so any other fragments can jam the face, and delay that by over 100 K. Near or below the simulated amounts of CHC* and I*, DFT's layers rebuild the face or react, so their saturation is unsure, and a real face may go on reacting.", "rev-vdW-DF2": 0.0, "r²SCAN+rVV10": 0.0, "optB88-vdW": 0.0, "RPBE": 0.0}, {"member": "W(CO)6", "note": "Any metal from the precursor by itself grows at this compound face's rates, though it would soon cover the face, so such growth may be false. The precursor's carbon has no sink in the model's main runs, so any that stays shuts the face, and limits the growth by assumption. A lack of deposition by the precursor alone, or a window's upper end, is therefore no sign that it's stable. In the other limit, if its carbon can also become graphite with no barrier, which may be too easy, the precursor alone first goes on depositing at 250 °C in rev-vdW-DF2. Only bare C atoms and chains become graphite, so any other fragments can jam the face, and delay that by over 100 K. Near or below the simulated amounts of I*, DFT's layers rebuild the face or react, so their saturation is unsure, and a real face may go on reacting.", "rev-vdW-DF2": 0.0, "r²SCAN+rVV10": 0.0, "optB88-vdW": 0.0, "RPBE": 0.0}, {"member": "WBr5", "note": "Any metal from the precursor by itself grows at this compound face's rates, though it would soon cover the face, so such growth may be false. WBr4 (which is assumed to be as volatile as WCl4) leaves as fast as its vapour pressure in the model allows at 150 °C in rev-vdW-DF2; 200 °C in optB88-vdW. That rate is an upper bound, and the pressure can be several powers of ten off, so any etching, onset or end of growth there is unsure. At 400 °C in optB88-vdW the cycles don't settle, but swing, and their mean is given. Such swings need the model's uniform layer, and may not be real. In rev-vdW-DF2 at 400 °C a dose converts or removes nearly all of the main solid in the one layer within reach, so with a deeper reach it might go on. Near or below the simulated amounts of Br* and I*, DFT's layers rebuild the face or react, so their saturation is unsure, and a real face may go on reacting.", "rev-vdW-DF2": 0.0, "r²SCAN+rVV10": 0.0, "optB88-vdW": 0.0, "RPBE": 0.0}, {"member": "WCl5", "note": "WCl4 leaves as fast as its vapour pressure in the model allows at 125 to 150 °C in rev-vdW-DF2; 75 °C in r²SCAN+rVV10; 175 °C in optB88-vdW. That rate is an upper bound, and the pressure can be several powers of ten off, so any etching, onset or end of growth there is unsure. At 500 °C in r²SCAN+rVV10; 450 °C in optB88-vdW the cycles don't settle, but swing, and their mean is given. Such swings need the model's uniform layer, and may not be real. Up to 400 °C the film is etched as WCl4 in only some functionals (350 to 400 °C in RPBE), so that may be their error. In rev-vdW-DF2 at 400 °C a dose converts or removes nearly all of the main solid in the one layer within reach, so with a deeper reach it might go on. Near or below the simulated amounts of Cl* and I*, DFT's layers rebuild the face or react, so their saturation is unsure, and a real face may go on reacting.", "rev-vdW-DF2": 0.0, "r²SCAN+rVV10": 0.0, "optB88-vdW": 0.0, "RPBE": 0.0}, {"member": "WCl6", "note": "At 450 °C in optB88-vdW the cycles don't settle, but swing, and their mean is given. Such swings need the model's uniform layer, and may not be real. In rev-vdW-DF2 at 400 °C a dose converts or removes nearly all of the main solid in the one layer within reach, so with a deeper reach it might go on. Near or below the simulated amounts of Cl*, I* and Si*, DFT's layers rebuild the face or react, so their saturation is unsure, and a real face may go on reacting.", "rev-vdW-DF2": 0.0, "r²SCAN+rVV10": 0.0, "optB88-vdW": 0.0, "RPBE": 0.0}, {"member": "WF6", "note": "Near or below the simulated amounts of F* and I*, DFT's layers rebuild the face or react, so their saturation is unsure, and a real face may go on reacting.", "rev-vdW-DF2": 0.0, "r²SCAN+rVV10": 0.0, "optB88-vdW": 0.0, "RPBE": 0.0}, {"member": "WO2Cl2", "note": "SiO leaves as fast as its vapour pressure in the model allows at 550 to 650 °C in rev-vdW-DF2; 550 to 650 °C in optB88-vdW; 425 °C in RPBE. That rate is an upper bound, and the pressure can be several powers of ten off, so any etching, onset or end of growth there is unsure. In rev-vdW-DF2 WO2Cl2's dose is over 10,000 times its vapour pressure at 50 °C, so it would probably just condense there. The model doesn't let it, so any growth there may be false. Near or below the simulated amounts of I* and O*, DFT's layers rebuild the face or react, so their saturation is unsure, and a real face may go on reacting.", "rev-vdW-DF2": 0.0, "r²SCAN+rVV10": 0.0, "optB88-vdW": 0.0, "RPBE": 0.0}, {"member": "WOCl4", "note": "SiO or WOCl3 leaves as fast as its vapour pressure in the model allows at 550 to 625 °C in rev-vdW-DF2; 150 to 175 and 550 to 650 °C in optB88-vdW. That rate is an upper bound, and the pressure can be several powers of ten off, so any etching, onset or end of growth there is unsure. Near or below the simulated amounts of I* and O*, DFT's layers rebuild the face or react, so their saturation is unsure, and a real face may go on reacting.", "rev-vdW-DF2": 0.0, "r²SCAN+rVV10": 0.0, "optB88-vdW": 0.0, "RPBE": 0.0}, {"member": "WOF4", "note": "SiO leaves as fast as its vapour pressure in the model allows at 550 to 600 °C in rev-vdW-DF2; 550 to 650 °C in optB88-vdW. That rate is an upper bound, and the pressure can be several powers of ten off, so any etching, onset or end of growth there is unsure. Near or below the simulated amounts of F*, I* and O*, DFT's layers rebuild the face or react, so their saturation is unsure, and a real face may go on reacting.", "rev-vdW-DF2": 0.0, "r²SCAN+rVV10": 0.0, "optB88-vdW": 0.0, "RPBE": 0.0}], "agreement": {"margin": 25.0, "all methods but RPBE": {"on_each_member's_sign": {"agree": 0, "disagree": 0, "too_close_to_tell": 11}, "on_each_pair's_order": {"agree": 0, "disagree": 0, "too_close_to_tell": 55}}, "all methods": {"on_each_member's_sign": {"agree": 0, "disagree": 0, "too_close_to_tell": 11}, "on_each_pair's_order": {"agree": 0, "disagree": 0, "too_close_to_tell": 55}}, "r²SCAN+rVV10 against rev-vdW-DF2": {"on_each_member's_sign": {"agree": 0, "disagree": 0, "too_close_to_tell": 11}, "on_each_pair's_order": {"agree": 0, "disagree": 0, "too_close_to_tell": 55}, "mean_difference": 0.0, "mean_absolute_difference_as_percent_of_the_mean_size": null, "mean_absolute_difference_in_changes_between_members_as_percent_of_their_mean_size": null}, "optB88-vdW against rev-vdW-DF2": {"on_each_member's_sign": {"agree": 0, "disagree": 0, "too_close_to_tell": 11}, "on_each_pair's_order": {"agree": 0, "disagree": 0, "too_close_to_tell": 55}, "mean_difference": 0.0, "mean_absolute_difference_as_percent_of_the_mean_size": null, "mean_absolute_difference_in_changes_between_members_as_percent_of_their_mean_size": null}, "RPBE against rev-vdW-DF2": {"on_each_member's_sign": {"agree": 0, "disagree": 0, "too_close_to_tell": 11}, "on_each_pair's_order": {"agree": 0, "disagree": 0, "too_close_to_tell": 55}, "mean_difference": 0.0, "mean_absolute_difference_as_percent_of_the_mean_size": null, "mean_absolute_difference_in_changes_between_members_as_percent_of_their_mean_size": null}}}]}